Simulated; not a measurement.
{"property": "ideal tensile strength", "host": "Ti5Si3", "host_structure": "Mn5Si3-type", "load": "tension along [0 0 0 1]", "series": ["Ideal strengths of Mn5Si3-type Ti5Si3", "The ideal strength of Mn5Si3-type crystals in tension along [0 0 0 1]"], "definition": "The crystal is stretched along [0 0 0 1], which is z, with its atoms and the other five stresses relaxed. The x axis is along [2 -1 -1 0]. The ideal strength is the first peak of the true stress against the engineering strain, along a path that keeps the cell's periodicity and the symmetry that the load leaves. It is an upper bound for a crystal with no defects, and real ones usually fail far below it.", "method": "r²SCAN, PBEsol and RPBE each relaxed the crystal and followed its own path, in VASP 6.6.1 (a patched build), in a cell of 16 atoms with 576 k-points and Methfessel–Paxton smearing of 0.2 eV. All values are from plane waves to 600 eV and the PAW datasets Ti_sv_GW and Si. Stresses were corrected for the basis's Pulay stress. An optimiser of ours relaxed whatever the load's symmetry leaves free, until what was left should change the stress by about 1% or 0.02 GPa, though a point, even the peak, can be some 6% high where the crystal is about to give way. The highest point was then nudged, within that symmetry, and relaxed again more tightly. A fall of under 2% or 0.12 GPa isn't counted as a peak. The peak is the highest calculated point, so its strain can be off by half a step, and its stress can be about 2% low. The runs had no spin. r²SCAN's path was tested near its highest stress, and further back if it was unstable there. The test took the phonons by finite displacements (Phonopy), at the 2 wavevectors of a supercell of 32 atoms with 125 k-points, and long waves in every direction from the elastic constants under that stress. It misses instabilities at other wavevectors, and any that has healed by that strain. Wavevectors are in the conventional cell's reciprocal vectors. A long wave's stiffness isn't given where a phonon at Γ is imaginary. There is no spin–orbit coupling, zero-point motion or temperature.", "known_errors": "On the cases calculated so far, the main method missed its check against published measurements, most of them taken from abstracts or at second hand: the limit in tension should be at least the strength of the best whiskers, nanowires and sheets, and was 2.4 times that at the median of 31 axes. But it was over 10% below in 5, mostly fcc metals along [1 1 0], whose measurements are themselves doubtful. Over all, the order was right in 84% of the pairs whose measurements differ by over 30%. In a sample of cases, a finer k-mesh with less smearing moved most peaks by under 1%, but several metals' by up to 7%. Where a curve pauses, the mesh can also decide whether that pause counts as the first peak, and so change the value severalfold. Single points in a second code, our DFT code, on the same structures gave most peak stresses within 2%, and all over 1 GPa within 6%. A metal's first slope is less certain than its peak. ", "doubts": ["Some of these results are doubtful; see the notes after them."], "peak_stress_GPa": {"r2SCAN": 25.8, "PBEsol": 26.1, "RPBE": 22.8}, "agreement": "The methods span 3.3 GPa, or 13% of their mean size.", "strain_at_the_peak_percent": {"r2SCAN": 22.5, "PBEsol": 22.5, "RPBE": 22.5}, "how_the_path_ends": {"r2SCAN, PBEsol and RPBE": "The stress passes through a smooth peak."}, "earlier_instability": "In r²SCAN the path becomes unstable at about 9.8% strain and 19.1 GPa, which is 74% of its highest stress, by a long elastic wave that runs along about (1, 0, 0) in x, y and z and moves the atoms along (0, 0, 1). Beyond that the crystal would leave this path. It may fail there, or turn into a less symmetric form that carries more, which wasn't followed.", "peak_stress_over_modulus_under_this_load_r2SCAN": 0.095, "unstrained_crystal": {"space_group": "P6_3/mcm (193)", "conventional_cell_to_which_the_indices_refer": {"r2SCAN": {"a_ang": 7.446, "c_ang": 5.111, "gamma": 120.0}, "PBEsol": {"a_ang": 7.407, "c_ang": 5.069, "gamma": 120.0}, "RPBE": {"a_ang": 7.516, "c_ang": 5.17, "gamma": 120.0}}, "modulus_under_this_load_from_the_elastic_constants_r2SCAN_GPa": 271, "the_same_from_a_parabola_through_the_path's_first_three_points_r2SCAN_GPa": 271, "structure_r2SCAN": {"cell_ang": [[7.446, 0.0, 0.0], [-3.723, 6.448, 0.0], [0.0, 0.0, 5.111]], "atoms_ang": ["Ti 0.000 4.299 0.000", "Ti 3.723 2.149 2.555", "Ti 3.723 2.149 0.000", "Ti 0.000 4.299 2.555", "Ti 1.867 0.000 1.278", "Ti -0.934 1.617 1.278", "Ti 2.789 4.831 1.278", "Ti 5.579 0.000 3.833", "Ti -2.789 4.831 3.833", "Ti 0.934 1.617 3.833", "Si 4.528 0.000 1.278", "Si -2.264 3.921 1.278", "Si 1.459 2.527 1.278", "Si 2.918 0.000 3.833", "Si -1.459 2.527 3.833", "Si 2.264 3.921 3.833"]}}, "path_r2SCAN": {"columns": ["strain_percent", "stress_GPa", "energy_meV_per_atom", "volume_change_percent", "strain_along_x_percent", "strain_along_y_percent", "the_Ti–Ti_bond_that_stretches_most_ang"], "rows": ["0.0 | -0.02 | 0.0 | 0.0 | 0.0 | 0.0 | 2.555", "1.0 | 2.61 | 1.3 | 0.7 | -0.1 | -0.1 | 2.581", "2.5 | 6.25 | 7.7 | 1.9 | -0.3 | -0.3 | 2.619", "5.0 | 11.6 | 29.1 | 3.8 | -0.6 | -0.6 | 2.683", "7.5 | 15.9 | 61.7 | 5.6 | -0.9 | -0.9 | 2.747", "10.0 | 19.4 | 103.5 | 7.5 | -1.2 | -1.2 | 2.811", "12.5 | 22.1 | 152.2 | 9.3 | -1.4 | -1.4 | 2.875", "15.0 | 23.9 | 205.8 | 11.0 | -1.7 | -1.7 | 2.939", "17.5 | 25.1 | 262.5 | 12.7 | -2.1 | -2.1 | 3.002", "20.0 | 25.7 | 320.7 | 14.2 | -2.4 | -2.4 | 3.066", "22.5 | 25.8 | 379.3 | 15.5 | -2.9 | -2.9 | 3.13", "25.0 | 25.4 | 436.9 | 16.7 | -3.4 | -3.4 | 3.194", "27.5 | 24.1 | 491.9 | 17.5 | -4.0 | -4.0 | 3.258"]}, "tests_of_stability_r2SCAN": {"columns": ["strain_percent", "lowest_phonon", "stiffness_of_the_softest_long_wave_GPa"], "rows": ["5.0 | 2.43 THz at Γ | 75.9", "7.5 | 1.93 THz at Γ | 55.6", "10.0 | 1.13 THz at Γ | -5.2", "17.5 | 4.08i THz at Γ | –"]}, "path_PBEsol_strain_percent_and_stress_GPa": "0.0 0.01; 1.0 2.62; 2.5 6.26; 5.0 11.6; 7.5 16.0; 10.0 19.5; 12.5 22.2; 15.0 24.1; 17.5 25.3; 20.0 26.0; 22.5 26.1; 25.0 25.8; 27.5 24.7", "path_RPBE_strain_percent_and_stress_GPa": "0.0 0.0; 1.0 2.37; 2.5 5.65; 5.0 10.4; 7.5 14.3; 10.0 17.3; 12.5 19.6; 15.0 21.2; 17.5 22.2; 20.0 22.7; 22.5 22.8; 25.0 22.5; 27.5 21.6", "at_the_highest_stress_r2SCAN": {"space_group": "P6_3/mcm (193)", "stresses_xx_yy_zz_yz_xz_xy_GPa_tension_positive": [0.0, 0.0, 25.8, 0.0, 0.0, 0.0], "bonds_in_the_cell_with_their_lengths_unstrained_and_here_ang": ["4 Ti–Ti: 2.56 to 3.13", "12 Ti–Si: 2.76 to 3.30", "6 Si–Si: 3.02 to 3.48", "24 Ti–Si: 2.63 to 2.72", "24 Ti–Ti: 3.11 to 3.17", "12 Ti–Si: 2.56 to 2.50", "6 Ti–Si: 2.66 to 2.56"], "structure": {"cell_ang": [[7.23, 0.0, 0.0], [-3.615, 6.261, 0.0], [0.0, 0.0, 6.26]], "atoms_ang": ["Ti 0.000 4.174 0.000", "Ti 3.615 2.087 3.130", "Ti 3.615 2.087 0.000", "Ti 0.000 4.174 3.130", "Ti 1.814 0.000 1.565", "Ti -0.907 1.571 1.565", "Ti 2.708 4.690 1.565", "Ti 5.416 0.000 4.695", "Ti -2.708 4.690 4.695", "Ti 0.907 1.571 4.695", "Si 4.377 0.000 1.565", "Si -2.189 3.791 1.565", "Si 1.426 2.470 1.565", "Si 2.853 0.000 4.695", "Si -1.426 2.470 4.695", "Si 2.189 3.791 4.695"]}}, "notes_on_the_results": {"doubts": ["At the highest stress, r²SCAN has a state with moments of up to 0.3 μB that is 11.0 meV an atom lower. On the same structure its stress is about 23.2 GPa, against 25.8 without spin."]}, "run_times": ["r²SCAN relaxation of the crystal, in VASP (16 atoms): 1,949 s on 32 vCPUs (Intel Xeon).", "r²SCAN relaxations along the path, in VASP, 4 runs (16 atoms): 1,391 to 1,659 s each on 32 vCPUs (AMD EPYC).", "r²SCAN single point at the peak, and a trial of moments, in VASP (16 atoms): 1,212 s on 32 vCPUs (AMD EPYC).", "r²SCAN phonons and stiffness of the unstrained crystal, in VASP (32 atoms): 13,837 s on 32 vCPUs (Intel Xeon).", "r²SCAN phonons and stiffness of the strained crystal, in VASP, 4 runs (32 atoms): 8,713 to 13,621 s each on 32 vCPUs (AMD EPYC, Intel Xeon).", "PBEsol relaxation of the crystal, in VASP (16 atoms): 410 s on 32 vCPUs (AMD EPYC).", "PBEsol relaxations along the path, in VASP, 2 runs (16 atoms): 1,263 to 1,444 s each on 32 vCPUs (AMD EPYC).", "RPBE relaxation of the crystal, in VASP (16 atoms): 354 s on 32 vCPUs (AMD EPYC).", "RPBE relaxations along the path, in VASP, 3 runs (16 atoms): 280 to 1,353 s each on 32 vCPUs (AMD EPYC)."]}